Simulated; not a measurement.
{"reaction": "GaF3 + Zn(C2H5)2 → Ga(C2H5)F2 + Zn(C2H5)F", "what": "Exchange of ligands in the gas: F on Ga changes places with C2H5 on the Zn of Zn(C2H5)2.", "about": "One reaction of two uncharged molecules in the gas. The first is a precursor for atomic layer or chemical vapour deposition, a fragment of one or the product of its earlier exchanges, and the other a co-reactant, etchant, by-product or radical that it may meet. Such reactions run where doses overlap, and are only analogues of those on a surface. The reaction was listed by rule, so the same pair may react faster in another way, and its molecules may never have been made. Each is taken as a monomer, though some, such as BH3 and many of Al's, dimerise. Formulas show which atoms are joined, and no multiple bonds.", "method": {"program": "PySCF 2.15.1, in Gaussian basis sets with density fitting. Elements beyond Kr have scalar-relativistic core potentials, and lighter ones no relativity.", "search": "The learned potential OrbMol-v2 searched each molecule's shapes, conformers and spins. It sought the path from random guesses with the bonds half made, and by drawing the free molecules together, and followed each saddle down on both sides. Isomers of one complex are taken to interconvert freely.", "structures": "The lowest few forms of each molecule and the lowest path's saddles were relaxed in ωB97X-D3(BJ), in def2-TZVP with def2-SVP on C and H. So were that path's intermediates, and the reactants' complex and the deepest one where the potential binds them by over 34 kJ/mol, in one whole spin. That functional also gave the harmonic vibrations (by finite differences), the dipoles, the Mayer bond orders and the Hirshfeld charges, whose free atoms are spherical, spin-restricted Hartree–Fock ones.", "energies": "Single points on those structures in def2-TZVPD, with no counterpoise correction. ωB97M-V is the main method, and each molecule has the spin that is lowest in it. Open shells are unrestricted, and so is a singlet saddle, pair's complex or molecule with a partly filled d shell, where ωB97X-D3(BJ) finds that lower. Those states were tested for stability only in that functional, from which the others start. The d⁰ molecules of Cr, Ru and Os were tested too, unless a doubt says otherwise, but are taken as open shells only where all four functionals prefer that by 8 kJ/mol or more, since exact exchange favours it. Other singlet molecules are restricted and untested. r²SCAN has no exact exchange, and usually puts barriers too low. Spin–orbit coupling is left out, but for the levels of free O, OH and halogen atoms, which are from separate first-order PBE0 runs in our DFT code.", "CCSD(T)": "On restricted Hartree–Fock orbitals with a frozen core, in def2-TZVPP, plus MP2's change on going to def2-QZVPP. It isn't extrapolated to a complete basis. Transition metals' outer s and p shells, and the d shells of Ga to Br and In to I, are correlated in these valence bases with no counterpoise correction, which overbinds their saddles and complexes (by up to 26 kJ/mol, or 39%, in a few tests in MP2).", "thermal_terms": "Ideal gases at 1 bar, of rigid rotors with unscaled harmonic vibrations, each in one conformer. The entropy of modes under about 100 cm⁻¹ is damped by Grimme's formula. All the methods share these terms.", "rates": "Transition-state theory from the free reactants over each saddle, with Eckart's tunnelling. That is in series with their meeting, as hard spheres 5 Å across, and with the products' parting, by detailed balance with such a meeting (or for a single product, with its falling apart at kT/h). They're forward rates, in the limit of high pressure, with any complex in a steady state. An error of 10 kJ/mol changes one eightfold at 300 °C. The shared entropies' error can be tenfold too, and isn't in the spread."}, "known_errors": ["Against measurements on small molecules, ωB97M-V missed three of our five marks. Its reaction enthalpies are off by 7 kJ/mol on average (8%) in 27 cases with no transition metal, which passed, and by 20 (24%) in 14 with one, which missed. Its 16 rates of abstraction are off threefold on average, which passed. Its 12 other rates are off twentyfold, and their changes between like cases by 106%, which missed. The worst are its only two of transition metals: Ti(NMe2)4 with NH3 is ten million times too slow, for no known reason, and Fe(CO)4 with H2, which changes spin, 20,000 times too fast. Its 20 activation energies are off by 7 kJ/mol (42%), which missed. In that order CCSD(T), which lacks that Ti case, is off by 6%, 16%, elevenfold, eightfold and 21%. Four more cases have no calculated rate. Nearly all the rates are of silanes and germanes, and none is of Mo, W, Ru, Rh or Ir, nor of an exchange between centres, a silylation, an addition to an oxo or a transfer of O.", "In 47 random cases with a rate, most of them small, a separate search from other random starts gave one over ten times higher in 1 (2%), by 300,000 times, and over ten times lower in 2.", "DFT refines only the potential's lowest saddle for a stage, unless that fails. "], "molecules": {"GaF3": {"spin": "singlet", "reacting_bonds": ["Ga–F 1.73 Å, order 1.06"], "charges_e": ["Ga +0.83"], "dipole_D": 0.02, "symmetry_number": 6}, "Zn(C2H5)2": {"spin": "singlet", "reacting_bonds": ["Zn–C 1.96 Å, order 0.97"], "charges_e": ["Zn +0.48"], "dipole_D": 0.13, "symmetry_number": 2}, "Ga(C2H5)F2": {"spin": "singlet", "reacting_bonds": ["Ga–C 1.94 Å, order 1.06"], "charges_e": ["Ga +0.67"], "dipole_D": 3.73, "symmetry_number": 1}, "Zn(C2H5)F": {"spin": "singlet", "reacting_bonds": ["Zn–F 1.76 Å, order 0.79"], "charges_e": ["Zn +0.56"], "dipole_D": 2.9, "symmetry_number": 1}}, "reaction_enthalpy_at_298_K_kJ_mol": {"ωB97M-V": -60.9, "PW6B95-D3(BJ)": -62.4, "PBE0-D3(BJ)": -60.8, "r²SCAN-D4": -60.6, "CCSD(T)": -52.2, "range": "10.2 kJ/mol, 17% of their mean size", "signs": "agree"}, "of_which_zero_point_kJ_mol": 2.6, "reaction_entropy_at_298_K_J_mol_K": 8.3, "ωB97M-V_reaction_free_energy_at_1_bar_kJ_mol": {"100 °C": -64.0, "200 °C": -64.8, "300 °C": -65.6, "400 °C": -66.5}, "paths": [{"whole_spin": "singlet", "tries": 80, "path": "The lowest found. A lower one may exist.", "stages": [{"no_barrier": "On the potential the free reactants can fall together into the products' complex with no barrier. ωB97X-D3(BJ) single points at 23 places on that approach, from +2 to -236 kJ/mol over those molecules in their lowest spins, show none over 4 kJ/mol, though one between two of them wouldn't show, and that functional and basis tend to bind more than ωB97M-V does."}], "lowest_complexes_found": [{"what": "the products' complex", "enthalpy_over_the_free_reactants_at_298_K_kJ_mol": {"ωB97M-V": -220.9, "PW6B95-D3(BJ)": -218.1, "PBE0-D3(BJ)": -213.3, "r²SCAN-D4": -223.4, "range": "10.1 kJ/mol, 5% of their mean size", "signs": "agree"}, "entropy_at_298_K_J_mol_K": -157.7, "parting": ["Ga–F 1.91 Å, order 0.50", "Zn–C 4.44 Å, order 0.00"], "forming": ["Ga–C 1.94 Å, order 1.04", "Zn–F 1.98 Å, order 0.38"], "other_bonds_between_the_two": ["F–Zn 1.99 Å, order 0.37"], "charge_on_the_first_reactants_atoms_e": -0.31}, {"what": "the reactants' complex", "enthalpy_over_the_free_reactants_at_298_K_kJ_mol": {"ωB97M-V": -51.3, "PW6B95-D3(BJ)": -50.8, "PBE0-D3(BJ)": -46.7, "r²SCAN-D4": -59.3, "range": "12.6 kJ/mol, 24% of their mean size", "signs": "agree"}, "entropy_at_298_K_J_mol_K": -172.6, "parting": ["Ga–F 1.76 Å, order 0.94", "Zn–C 1.99 Å, order 0.90"], "forming": ["Ga–C 3.04 Å, order 0.02", "Zn–F 2.68 Å, order 0.06"], "other_bonds_between_the_two": ["Ga–C 2.39 Å, order 0.25"], "charge_on_the_first_reactants_atoms_e": -0.16}]}], "rates": {"no_saddle": "The methods enter only by the reaction's free energy, so their agreement says nothing of the rate's error.", "°C": [100, 200, 300, 400], "log10_rate_constant_cm3_per_molecule_and_s": {"hard spheres": [-9.6, -9.5, -9.5, -9.4]}, "ωB97M-V_log10_chance_per_collision": [0.0, 0.0, 0.0, 0.0], "ωB97M-V_limited_at_300_°C_by": "the reactants' meeting, so this is only a ceiling, and the need to line up can make the real rate far lower"}, "doubts": ["Some of these results are doubtful; see the notes after them."], "notes_on_the_results": {"doubts": ["At 100 °C and 1 bar a complex's free energy in ωB97M-V is 97 kJ/mol under both the free reactants' and the products'. So once collisions have cooled it the pair can be held there, and the products may come far more slowly than this rate, which counts only free reactants."]}, "run_times": ["search over shapes, conformers and spins, with the learned potential OrbMol-v2, 4 runs (4 to 15 atoms): 17 to 34 s each on 4 vCPUs (AMD EPYC, Intel Xeon).", "ωB97X-D3(BJ) relaxations and vibrations, and single points in four functionals, in PySCF, 2 runs (4 to 9 atoms): 86 to 162 s each on 4 vCPUs (AMD EPYC, Intel Xeon).", "ωB97X-D3(BJ) relaxations and vibrations, and single points in four functionals, in PySCF, 2 runs (10 to 15 atoms): 179 to 303 s each on 8 vCPUs (AMD EPYC, Intel Xeon).", "search for a reaction's path, with the learned potential OrbMol-v2 (19 atoms): 583 s on 16 vCPUs (AMD EPYC).", "ωB97X-D3(BJ) single points along a path, in PySCF (19 atoms): 661 s on 8 vCPUs (AMD EPYC).", "ωB97X-D3(BJ) relaxation of a complex, its vibrations, and single points in four functionals, in PySCF, 2 runs (19 atoms): 1,956 to 2,165 s each on 8 vCPUs (AMD EPYC).", "CCSD(T) in a triple-zeta basis, and MP2 in that and a quadruple-zeta one, in PySCF (4 atoms): 91 s on 4 vCPUs (Intel Xeon).", "CCSD(T) in a triple-zeta basis, and MP2 in that and a quadruple-zeta one, in PySCF (15 atoms): 1,568 s on 16 vCPUs (AMD EPYC).", "CCSD(T) in a triple-zeta basis, and MP2 in that and a quadruple-zeta one, in PySCF, 2 runs (9 to 10 atoms): 430 to 478 s each on 8 vCPUs (AMD EPYC, Intel Xeon)."]}